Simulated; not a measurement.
{"material": "I-42d AgInTe₂(110) on P-3m1 Ho₂O₂Se(01-11)", "family": "junctions of semiconductors and insulators", "design": {"substrate": "Ho2O2Se", "film": "AgInTe2", "fit": 1}, "method": "One abrupt interface between two stoichiometric slabs in vacuum, at 0 K, with the film strained to the substrate. Indices are on the axes of each space group's standard setting. Each crystal was relaxed beforehand in r²SCAN+rVV10 in VASP. The learned potential PET-MAD ranked its faces and endings, and with D3 chose the arrangement, and but for magnetic metals and some other magnets set the film's thinning and inner displacements and each slab's far face, which DFT holds as they are. r²SCAN+rVV10 in our DFT code (PAW, 480 eV, dipole correction) relaxed up to 6 Å on each side of the interface, and the same atoms of each slab alone, for up to three pairs of endings. The values are those of the pair with the highest work of separation less the cost of its two cuts, which is the potential's less what the bare slabs gain in DFT. Band edges are those of the unstrained bulk crystals in HSE06, plus any spin–orbit shift from r²SCAN in VASP, lined up by the atoms' potentials in each slab's middle, and followed to the interface along any field there.", "check_against_measurements": {"summary": "The valence offsets were compared with published measurements on 103 pairs, whatever face was measured, and the conduction offsets on 40, many of them derived from measured gaps. They were 0.91 and 0.93 eV off (root mean square). Half of the valence offsets were within 0.38 eV, but 19 missed by over 1 eV, and the worst by 3.9 eV. Sorted afterwards, those with a face that is said to be made neutral by a partly filled plane, or with a warning of a field, did no better than predicting no change, and those with a gap of over 6 eV were about 1.2 eV off. The work and the dipole are unchecked. About a fifth of the library was added after this comparison: most of its magnets, ordered alloys and semimetals, every crystal of over 24 atoms, and those with Pr, Nd or a noble gas.", "properties": {"valence offset": {"bar": "missed, with a mean error in a change of 0.92 eV, against a bar of 0.35 and 1.76 for predicting no change", "least_change_taken_as_resolved": "0.95 eV"}, "conduction offset": {"bar": "missed, with a mean error in a change of 0.70 eV, against a bar of 0.35 and 1.42 for predicting no change", "least_change_taken_as_resolved": "0.95 eV"}}}, "known_limit": "Where our DFT code holds a lanthanide's 4f shell in the core, it uses pslibrary's PAW files with an added f projector. That projector was set by agreement with VASP, so a repeat in VASP isn't wholly independent. Our DFT code often warns that a k-mesh, which is shifted off Γ, lacks the crystal's symmetry. For 107 bulk crystals with that warning, the HSE06 gaps were within 0.1 eV of VASP's. Its effect on the slabs is untested.", "warnings": ["The 4f electrons of Ho are held in the core, as for a trivalent atom, by pslibrary's PAW files with an added f projector that was set by agreement with VASP.", "Nothing tests how far the two crystals would react in time, or whether this interface could be grown. Other faces, endings or oxygen contents can give very different values."], "substrate": {"formula": "Ho2O2Se", "space_group": "P-3m1", "lattice_lengths_A": [3.79, 3.79, 6.744], "face": "(01-11)", "cells_in_the_ending": 1, "outer_planes_before_relaxing": "O, Ho₂Se at 0.9 Å, O at 1.7 Å, O at 3.0 Å", "on_the_relaxed_bare_face": "each element's outermost atom lies at a depth of 0.0 Å for O, 0.4 Å for Se and 0.6 Å for Ho", "hse06_gap_eV": 2.96, "r2scan_rvv10_gap_without_spin_orbit_coupling_eV": 2.48, "spin_orbit_coupling_included": true, "bare_ionisation_energy_eV": 5.28, "bare_electron_affinity_eV": 2.31}, "film": {"formula": "AgInTe2", "space_group": "I-42d", "lattice_lengths_A": [6.496, 6.496, 12.691], "face": "(110)", "cells_in_the_ending": 1, "outer_planes_before_relaxing": "AgInTe₂, AgInTe₂ at 2.3 Å", "on_the_relaxed_bare_face": "each element's outermost atom lies at a depth of 0.0 Å for Te, 1.1 Å for In and 1.2 Å for Ag", "note": "The lattice lengths are the unstrained crystal's, and the bare levels the strained film's.", "hse06_gap_eV": 0.8, "r2scan_rvv10_gap_without_spin_orbit_coupling_eV": 0.55, "spin_orbit_coupling_included": true, "bare_ionisation_energy_eV": 5.21, "bare_electron_affinity_eV": 4.42}, "fit": "1 cell of AgInTe₂(110) on 2 of Ho₂O₂Se(01-11), with [1-1-1] along [2-1-10], in 56.8 Å² and 110 atoms; the film is strained by +2.6% and −4.9% in the plane and +1.9% along its normal", "values": {"valence_offset_eV": 0.89, "conduction_offset_eV": -1.28, "work_of_separation_J_per_m2": 0.4, "shortest_distance_across_A": 2.77, "interface_dipole_eV": 0.82, "alignment": "straddling (type I), with the lower conduction edge in AgInTe₂ and the higher valence edge in AgInTe₂"}, "standard_errors": {}, "definitions": {"valence_offset_eV": "The film's valence edge less the substrate's.", "conduction_offset_eV": "The film's conduction edge less the substrate's.", "work_of_separation_J_per_m2": "The energy to part the interface into two relaxed slabs, with the film still strained.", "shortest_distance_across_A": "The shortest distance between an atom of the substrate and one of the film.", "interface_dipole_eV": "How far joining raises the film's levels against the substrate's, from where a common vacuum level puts them."}, "search": ["the learned potential PET-MAD, with D3's dispersion, relaxed 32 placings, and has a work of separation of 0.43 J/m² for this one", "Ho₂O₂Se ends, before relaxing and in one cell of its face, in O, Ho₂Se at 0.9 Å, O at 1.7 Å, O at 3.0 Å", "AgInTe₂ ends, before relaxing and in one cell of its face, in AgInTe₂, AgInTe₂ at 2.3 Å", "the potential has no spin, and was given Y in place of Ho"], "other_endings": [], "bonding": "shortest distance across 2.77 Å (In–Se, the film's atom first); contacts within 1.17 times their covalent radii and 0.7 Å of both atoms' shortest: In–Se 1.8 per nm² at 2.77 Å, Te–Ho 5.3 per nm² at 3.30–3.64 Å", "structure": {"cell_A": [[-7.579, 0.0, 0.0], [1.895, -7.5, 0.0], [0.0, 0.0, 57.6]], "symbols": "O Ho Se Ho O O Ho Se Ho O O Ho Se Ho O O Ho Se Ho O O Ho Se Ho O O Ho Se Ho O O Ho Se Ho O O Ho Se Ho O O Ho Se Ho O O Ho Se Ho O O Ho Se Ho O O Ho Se Ho O O Ho Se Ho O O Ho Se Ho O Te Ag In Te Te Ag In Te Te Ag In Te Te Ag In Te Te Ag In Te Te Ag In Te Te Ag In Te Te Ag In Te Te Ag In Te Te Ag In Te", "substrate_atoms": 70, "positions_from_the_learned_potential_A": [[-0.0, -3.06, 7.14], [-5.69, -4.05, 7.73], [0.0, -6.4, 7.61], [-0.0, -1.1, 8.1], [-5.68, -2.05, 8.84], [-5.68, -4.59, 9.93], [0.0, -5.58, 10.67], [0.0, -0.31, 10.87], [-5.68, -2.57, 11.0], [0.0, -3.57, 11.71], [-0.0, -6.03, 12.96], [-5.68, -7.01, 13.7], [-5.68, -1.76, 13.82], [-0.0, -4.0, 13.94], [-5.68, -4.98, 14.68], [-5.68, -7.46, 15.91], [-5.68, -0.95, 16.65], [0.0, -3.19, 16.77], [-5.68, -5.44, 16.89], [0.0, -6.42, 17.63], [-5.68, -1.4, 18.86], [0.0, -2.38, 19.6], [-5.68, -4.63, 19.72], [-0.0, -6.87, 19.85], [0.0, -0.36, 20.58], [-0.0, -2.83, 21.81], [-5.69, -3.81, 22.58], [0.02, -6.08, 22.74], [0.01, -0.81, 22.78], [-5.74, -1.76, 23.61], [-5.68, -4.31, 24.75], [-0.04, -5.16, 25.57], [-3.78, -0.02, 25.69], [-5.65, -2.27, 25.86], [-0.02, -3.13, 26.27], [-3.79, -3.06, 7.14], [-1.9, -4.05, 7.73], [-3.79, -6.4, 7.61], [-3.79, -1.1, 8.1], [-1.89, -2.05, 8.84], [-1.89, -4.59, 9.93], [-3.79, -5.58, 10.67], [-3.79, -0.31, 10.87], [-1.89, -2.57, 11.0], [-3.79, -3.57, 11.71], [-3.79, -6.03, 12.96], [-1.89, -7.01, 13.7], [-1.89, -1.76, 13.82], [-3.79, -4.0, 13.94], [-1.89, -4.98, 14.68], [-1.89, -7.46, 15.91], [-1.89, -0.95, 16.65], [-3.79, -3.19, 16.77], [-1.89, -5.44, 16.89], [-3.79, -6.42, 17.63], [-1.89, -1.4, 18.86], [-3.79, -2.38, 19.6], [-1.89, -4.63, 19.72], [-3.79, -6.87, 19.85], [-3.79, -0.36, 20.58], [-3.79, -2.82, 21.86], [-1.89, -3.82, 22.56], [-3.81, -6.08, 22.72], [-3.79, -0.79, 22.87], [-1.84, -1.76, 23.61], [-1.91, -4.29, 24.72], [-3.78, -5.2, 25.51], [-5.67, -7.15, 26.58], [-1.94, -2.27, 25.81], [-3.79, -3.24, 26.39], [-5.26, -5.53, 49.95], [-0.09, -6.96, 49.21], [-4.57, -2.92, 49.27], [-2.39, -1.84, 50.46], [-1.57, -5.35, 47.56], [-1.65, -2.46, 47.88], [-4.13, -6.49, 47.59], [-6.42, -1.76, 47.56], [-2.49, -1.69, 45.3], [-5.09, -2.68, 45.29], [-0.37, -6.39, 45.27], [-5.31, -5.45, 45.25], [-6.26, -1.7, 42.96], [-4.15, -6.43, 42.92], [-1.32, -2.64, 42.94], [-1.54, -5.44, 42.92], [-5.33, -5.44, 40.61], [-0.35, -6.43, 40.6], [-5.1, -2.64, 40.59], [-2.47, -1.7, 40.57], [-1.52, -5.45, 38.28], [-1.3, -2.68, 38.24], [-4.16, -6.39, 38.26], [-6.28, -1.69, 38.23], [-2.49, -1.69, 35.93], [-5.09, -2.68, 35.92], [-0.37, -6.39, 35.9], [-5.31, -5.45, 35.89], [-6.26, -1.7, 33.59], [-4.15, -6.43, 33.56], [-1.32, -2.64, 33.58], [-1.54, -5.44, 33.55], [-5.38, -5.58, 31.2], [-0.56, -5.99, 30.95], [-4.96, -2.8, 31.36], [-2.54, -1.43, 31.37], [-1.73, -5.46, 28.5], [-1.21, -3.14, 29.73], [-4.23, -6.73, 28.9], [-6.28, -2.01, 29.08]], "relaxed_positions_A": [[-0.0, -3.06, 7.14], [-5.69, -4.05, 7.73], [0.0, -6.4, 7.61], [-0.0, -1.1, 8.1], [-5.68, -2.05, 8.84], [-5.68, -4.59, 9.93], [0.0, -5.58, 10.67], [0.0, -0.31, 10.87], [-5.68, -2.57, 11.0], [0.0, -3.57, 11.71], [0.0, -6.03, 12.96], [-5.68, -7.01, 13.7], [-5.68, -1.76, 13.82], [0.0, -4.0, 13.94], [-5.68, -4.98, 14.68], [-5.68, -7.46, 15.91], [-5.68, -0.95, 16.65], [0.0, -3.19, 16.77], [-5.68, -5.44, 16.89], [0.0, -6.42, 17.63], [-5.68, -1.4, 18.86], [0.0, -2.38, 19.6], [-5.68, -4.63, 19.72], [0.0, -6.87, 19.85], [0.0, -0.36, 20.58], [-0.0, -2.83, 21.79], [-5.69, -3.8, 22.55], [0.02, -6.08, 22.71], [0.0, -0.82, 22.76], [-5.74, -1.76, 23.55], [-5.68, -4.31, 24.69], [-0.03, -5.16, 25.49], [-3.78, -0.04, 25.64], [-5.65, -2.29, 25.77], [-0.02, -3.13, 26.18], [-3.79, -3.06, 7.14], [-1.9, -4.05, 7.73], [-3.79, -6.4, 7.61], [-3.79, -1.1, 8.1], [-1.89, -2.05, 8.84], [-1.89, -4.59, 9.93], [-3.79, -5.58, 10.67], [-3.79, -0.31, 10.87], [-1.89, -2.57, 11.0], [-3.79, -3.57, 11.71], [-3.79, -6.03, 12.96], [-1.89, -7.01, 13.7], [-1.89, -1.76, 13.82], [-3.79, -4.0, 13.94], [-1.89, -4.98, 14.68], [-1.89, -7.46, 15.91], [-1.89, -0.95, 16.65], [-3.79, -3.19, 16.77], [-1.89, -5.44, 16.89], [-3.79, -6.42, 17.63], [-1.89, -1.4, 18.86], [-3.79, -2.38, 19.6], [-1.89, -4.63, 19.72], [-3.79, -6.87, 19.85], [-3.79, -0.36, 20.58], [-3.79, -2.82, 21.83], [-1.89, -3.81, 22.53], [-3.81, -6.08, 22.68], [-3.79, -0.8, 22.85], [-1.85, -1.76, 23.56], [-1.92, -4.29, 24.66], [-3.78, -5.21, 25.44], [-5.67, -7.14, 26.5], [-1.95, -2.3, 25.74], [-3.8, -3.25, 26.29], [-5.26, -5.55, 49.89], [-0.09, -6.98, 49.14], [-4.56, -2.94, 49.21], [-2.39, -1.86, 50.4], [-1.56, -5.37, 47.5], [-1.65, -2.48, 47.81], [-4.13, -6.51, 47.53], [-6.41, -1.78, 47.5], [-2.48, -1.71, 45.23], [-5.09, -2.7, 45.22], [-0.36, -6.41, 45.21], [-5.31, -5.47, 45.19], [-6.26, -1.72, 42.89], [-4.14, -6.45, 42.86], [-1.31, -2.66, 42.88], [-1.54, -5.46, 42.85], [-5.32, -5.46, 40.55], [-0.35, -6.45, 40.54], [-5.1, -2.66, 40.52], [-2.47, -1.72, 40.51], [-1.52, -5.47, 38.21], [-1.3, -2.7, 38.18], [-4.15, -6.41, 38.19], [-6.27, -1.71, 38.17], [-2.48, -1.71, 35.87], [-5.09, -2.7, 35.86], [-0.36, -6.41, 35.84], [-5.31, -5.47, 35.82], [-6.26, -1.72, 33.53], [-4.14, -6.45, 33.49], [-1.31, -2.66, 33.51], [-1.54, -5.46, 33.49], [-5.37, -5.61, 31.13], [-0.56, -5.96, 30.88], [-4.96, -2.83, 31.3], [-2.54, -1.44, 31.32], [-1.72, -5.44, 28.43], [-1.2, -3.11, 29.68], [-4.2, -6.75, 28.81], [-6.25, -2.03, 29.0]], "largest_force_eV_per_A": 0.019}, "run_times": ["structure search with the learned potential PET-MAD and D3 (110 atoms): 204 s on 16 vCPUs (AMD EPYC).", "r²SCAN+rVV10 potentials and edges of a bulk crystal in our DFT code, 2 runs (5 to 8 atoms): 5 to 6 s each on 16 vCPUs (AMD EPYC).", "HSE06 band edges of a bulk crystal in our DFT code (5 atoms): 34 s on 16 vCPUs (AMD EPYC).", "HSE06 band edges of a bulk crystal in our DFT code (8 atoms): 16 s on 16 vCPUs (AMD EPYC).", "r²SCAN+rVV10 relaxation of a slab in our DFT code, 3 runs (40 to 110 atoms): 49 to 242 s each on 16 vCPUs (AMD EPYC, Intel Xeon).", "r²SCAN+rVV10 single point of a slab in our DFT code, 3 runs (40 to 110 atoms): 56 to 288 s each on 16 vCPUs (AMD EPYC, Intel Xeon)."]}